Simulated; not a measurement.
{"formula": "Fr2SiS4", "space_group": "C2/m", "property": "relaxed structure and formation energy", "method": {"name": "r²SCAN+rVV10", "program": "dft", "known_error": "On compounds with a large volume per atom in our tests, it missed measured formation enthalpies by 0.06 eV per atom and volumes by 1.7% on average."}, "notes": ["A learned potential took the relaxation's first steps, and DFT finished it. No distortion of lower symmetry was looked for, except any that an order of spins or orbitals brings, so the crystal may be unstable against one.", "The values with spin–orbit coupling rest on a further run, with no atom moved. All the others leave it out.", "The hull is built from a list of measured and predicted phases of these elements, in the same method. Most of those were relaxed by a learned potential and then loosely by DFT, which in a few left the potential's cell as it was.", "A label such as Fr1 counts that element's sites, in the structure's order.", "Our list of phases has no other structure of this formula, so none was compared.", "Nearly all the compounds of Fr from which the hull is built are copies of like elements' compounds, so a missing competing phase is likelier than usual.", "Francium has no stable isotope, so this crystal is radioactive.", "The gap in r²SCAN+rVV10 is typically 20 to 30% too narrow, by our tests."], "values": {"formation_energy_eV_per_atom": -1.141, "energy_above_hull_meV_per_atom": 0, "band_gap_eV": 2.96, "gap_is_direct": true, "least_direct_gap_eV": 2.96, "density_g_per_cm3": 4.43, "volume_Å3_per_atom": 32.27, "magnetic_order": "none", "formation_energy_with_spin_orbit_eV_per_atom": -1.142, "band_gap_with_spin_orbit_eV": 2.95, "least_direct_gap_with_spin_orbit_eV": 2.95, "dimensions_of_bonding": 3, "is_polar": false, "nearest_neighbours_Å": {"Si–S": 2.05, "S–S": 2.1, "Fr–S": 3.56}, "neighbours": {"Fr1": "9 S at 3.56 to 3.75 Å", "Fr2": "9 S at 3.67 to 3.74 Å", "Si": "4 S (1 at 2.05, 1 at 2.07 and 2 at 2.20 Å) [SiS₄ tetrahedron, angles 100 to 124°]", "S1": "1 Si at 2.07 Å and 5 Fr (1 at 3.56, 1 at 3.60 and 3 at 3.73 Å)", "S2": "1 Si at 2.05 Å and 5 Fr at 3.65 to 3.73 Å", "S3": "1 S at 2.10 Å, 1 Si at 2.20 Å (S–S–Si 105°) and 4 Fr at 3.66 to 3.75 Å"}, "lowest_mixture_of_other_formulas": [{"formula": "Fr2SiS3", "space_group": "C2/m", "share_of_atoms": 0.857, "formation_energy_eV_per_atom": -1.306, "structure_is_by_analogy": true}, {"formula": "S", "share_of_atoms": 0.143}], "energy_above_that_mixture_meV_per_atom": -21}, "structure": {"cell": {"a": 14.729, "b": 7.385, "c": 9.85, "beta": 122.51}, "sites": [["Fr", "4i", 0.0818, 0, 0.3485], ["Fr", "4i", 0.3363, 0, 0.2187], ["Si", "4i", 0.3472, 0, 0.8049], ["S", "4i", 0.1959, 0, 0.7716], ["S", "4i", 0.3741, 0, 0.6207], ["S", "8j", 0.0808, 0.2657, 0.0339]], "relaxed_in": "r²SCAN+rVV10", "before_relaxation": {"source": "a guess, made by putting other elements into another crystal's structure, with its cell estimated from like compounds, by learned potentials and a fit to DFT's volumes", "space_group": "C2/m", "cell": {"a": 14.88, "b": 7.498, "c": 10.008, "beta": 122.49}, "sites": [["Fr", "4i", 0.0857, 0, 0.3493], ["Fr", "4i", 0.3349, 0, 0.2095], ["Si", "4i", 0.3468, 0, 0.8008], ["S", "4i", 0.1929, 0, 0.7626], ["S", "4i", 0.3762, 0, 0.6187], ["S", "8j", 0.0821, 0.2657, 0.0376]]}}, "notes_on_the_results": {"notes": ["The formation energy is relative to bcc Fr (a calculated form, as the solid has never been made), diamond Si and orthorhombic S₈.", "The relaxed crystal is itself among the listed phases, one built by analogy with a form of Cs₂GeS₄.", "No moments survive from a start with parallel spins.", "The band gap is direct, at the zone-boundary point k = (1, 0, −0.5). The conduction bands are as low at a point near k = (0.75, 0, −0.27), to within 0.01 eV. Here k is in the reciprocal axes of the conventional cell."]}, "run_times": {"relaxation_and_ground_state": ["The learned potential PET-MAD, first guess at the structure, which DFT may not use (14 atoms): 46 s on 4 vCPUs (AMD EPYC).", "r²SCAN+rVV10 single point, 2 runs (14 atoms): 68 s (16 k-points) and 2.9 min (24 k-points, spin-polarised) on 4 vCPUs (Intel Xeon).", "r²SCAN+rVV10 single point (14 atoms, 96 k-points): 31 s on 16 vCPUs (Intel Xeon).", "r²SCAN+rVV10 relaxation (14 atoms, 24 k-points, 6 steps): 62 s on 16 vCPUs (Intel Xeon).", "r²SCAN+rVV10 single point with band energies, 3 runs (14 atoms, 3×3×3 k-mesh): from 13 s (bands at 64 k-points) to 28 s (bands at 29 k-points) on 16 vCPUs, summing to 67 s.", "r²SCAN+rVV10+SOC single point with band energies (14 atoms, 16 k-points, bands at 12 k-points): 43 s on 16 vCPUs (AMD EPYC).", "Together these used 73 vCPU-minutes."]}}